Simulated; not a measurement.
{"formula": "BaPtO3", "space_group": "P6_3cm", "property": "Bader charges", "method": {"name": "r²SCAN, with Bader's analysis of the density", "program": "our DFT code", "known_error": "In our tests on over 100 crystals, our DFT code's and VASP's mean charges of an element differed by 0.01 e in the median, and by about 0.3 e at most, in perchlorates, where our DFT code's match a calculation with all the electrons."}, "notes": ["A Bader charge is not an oxidation state: in a salt it's usually smaller, and in an alloy it also counts how the atoms share the space.", "Our own script averages the atoms' charges, and gives any maximum of the density on a bond between two like atoms of a non-metal or metalloid to those atoms.", "The values leave out spin–orbit coupling.", "The remaining notes are on the crystal's structure and ground state.", "In our tests on compounds of Rh, Ir, Pd, Pt or Au with oxygen or a halogen, the gap in r²SCAN was typically 30 to 50% narrower than HSE06's, which may itself be too wide.", "With spin–orbit coupling a gap in r²SCAN is usually too narrow, so it needn't be nearer the real one than the gap without."], "caution": "The crystal's structure or ground state is in some doubt; see the notes after the results.", "structure": {"cell": {"a": 9.802, "c": 5.587}, "sites": [["Ba", "6c", 0.3342, 0, 0], ["Pt", "2a", 0, 0, 0.1217], ["Pt", "4b", "1/3", "2/3", 0.3719], ["O", "6c", 0.1513, 0, 0.3702], ["O", "12d", 0.1827, 0.5154, 0.6234]], "relaxed_in": "r²SCAN", "starting_structure": "a guess, made by putting other elements into another crystal's structure, and relaxing or resizing it with learned potentials"}, "values": {"mean_charges_e": {"Ba": 1.64, "Pt": 1.44, "O": -1.03}, "mean_basin_volumes_Å3": {"Ba": 23.9, "Pt": 13.1, "O": 13.5}}, "ground_state": {"method": "r²SCAN", "program": "our DFT code", "energy_above_hull_meV_per_atom": 0, "magnetic_order": "none"}, "notes_on_the_results": {"notes": ["The remaining notes are on the crystal's structure and ground state.", "The ground state's band edges weren't searched for again with spin–orbit coupling, so its gap with that may be too wide."]}, "run_times": {"this_property": ["Our DFT code, r²SCAN single point with Bader charges (30 atoms, 112 k-points): 51 s on 4 vCPUs (AMD EPYC)."]}}